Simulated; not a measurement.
{"film": "amorphous In–Ga–Sn oxide (In:Ga:Sn = 4:1:1)", "defect": "an oxygen vacancy", "series": "Oxygen vacancies in amorphous In–Ga–Sn oxide (In:Ga:Sn = 4:1:1), from site to site", "method": "Plane-wave PAW DFT in our DFT code, at the one k-point (¼, ¼, ¼) and at the film's own fixed lattice. r²SCAN found the structures, with the middle of a smooth cutoff at 330 eV in the searches and then at 540 eV. HSE06, DD-PBE0 and HISS are single points at those structures, at 510 eV. DD-PBE0 has 1/ε∞ = 0.254 of exact exchange, by the film's calculated ε∞, and HISS is a double range-separated hybrid. An even number of electrons was relaxed without spin, and then tested for a lower magnetic state in r²SCAN, but in the hybrids only at saddles with a narrow gap. \"HSE06, relaxed\" is no single point, but has each structure converged again in HSE06. At each charge DFT relaxed starting structures about the site, and for a full shell that stayed there a learned potential proposed more. The lowest form at the site was taken, which needn't be the lowest in the cell. Where hops were searched, it then settled, step by step, into any lower minimum that it reaches with its electrons kept, either over less than 0.2 eV or, if that minimum is no hop away, by a way no higher than its lowest hop. Values are for the settled form unless they say otherwise. A vacancy lies at that O site of the perfect film which is left over when all O are matched to those by the least movement, so it can move while trapped electrons stay on some of the same metals. An ionised one often settles at another site, and its main level then includes that move. Annealing, which wasn't done, would let an ionised one find lower sites and the glass close up further about it, and so raise its levels. Where no other start held two electrons, some moved metals or an O by 1 to 3 Å to make room for them, and how fast such a form arises is unknown. A hop moves an O or H by over 1.5 Å to another site, or changes what an H is bonded to. It keeps any trapped electrons at every minimum and saddle on its way, and in r²SCAN has a barrier back of at least 0.15 eV. Its barrier is r²SCAN's highest saddle over the start, with no zero-point energy or correction for images. Where it has several, those within 0.1 eV of that one were tested too, and some lower ones, as where its prefactor is large. Its rate adds the waiting time over any of them that lengthens the wait by a quarter or more in some method. An untested one may still be the slowest. A rate is along that one way, and counts no time in any minimum but the start. A hop's end may fall further. A single hop may be undone, so these aren't the activation energies of diffusion. Climbing-image nudged elastic bands (NEBs) ran towards the likeliest neighbouring minima. A saddle was sought at each hump, and any that converged was relaxed down both sides, until saddles, or NEBs with no hump, joined the two ends, or a few rounds had run. The lowest hops found are given, with each sort of end in turn. Rates are from harmonic transition-state theory with quantum modes and no thermal expansion, times Skodje and Truhlar's tunnelling factor for a parabolic barrier. A prefactor is one saddle's rate divided by exp(−barrier/kT), so it includes the zero-point energy, which the barrier leaves out. Every method's rate has r²SCAN's prefactor, in which any other mode within 15 cm⁻¹ of zero counts as 15. The modes are the whole cell's, at the lower cutoff. Structures and charges are r²SCAN's. A metal counts as bonded to O and to H within 2.65 and 2.45 Å for In, 2.35 and 2.2 Å for Ga and 2.6 and 2.35 Å for Sn. A bond to O is broken or made if it passes that by 0.15 Å on both sides. Coordinates are in Å from the O, the vacant site, the H or the middle of two H.", "film's_making": "The film is modelled by 6 cubic and periodic cells of 155 atoms, with no surface and no hydrogen of their own. They're fully oxidised (In at +3, Ga at +3, Sn at +4), so no cation dopes them, and they have no carriers. A learned potential cooled each from a melt, at 30 K/ps from 1,900 to 700 K, at no pressure. Its cations began mixed at random, and cells so small can't show whether they would separate. r²SCAN relaxed the cells to zero pressure, though a cube keeps a shear stress, mostly of 1 to 2 GPa, and aged them: it put a vacancy (neutral, and +2) or a proton at each O, or a hydride beside each metal atom, relaxed, undid that and relaxed again, and kept forms that were over 0.04 eV lower with no O–O or metal–metal bond. A wider search can still find lower ones. A sputtered or ALD film isn't made so, and its structure may differ.", "known_errors": "A random sample of defects was repeated, across some tens of amorphous oxides of In or Sn with various other cations. At the same structures, 55 r²SCAN barriers differed in VASP by 0.04 eV (root mean square; 5% of their mean). Against the RPA at the same structures, 227 barriers differed by 14% of their mean in r²SCAN, 8% in HSE06, 7% in DD-PBE0 and 18% in HISS (root mean squares). On average r²SCAN's were 7% lower, and HISS's 7% higher. The following tests are of the same methods in amorphous In–Ga–Zn oxides, and not in this film. At 34 sites r²SCAN's search was repeated with twice the effort and another seed. Of their 50 lowest barriers, 37 stayed within 0.05 eV. The rest moved by a median of 24%, and three several-fold, mostly as the defect began in another form. At the full cutoff and with opposite finite differences, 12 hops' r²SCAN prefactors moved by 0.08 of a decade (root mean square; 20%), but the harmonic approximation itself wasn't tested. Converged again in cells eight times as large, in r²SCAN at the lower cutoff, 61 barriers moved by 0.10 eV (root mean square; 12% of their mean), and most where the defect rearranges the film widely. Nine more had saddles whose filled level lay over r²SCAN's conduction edge or within 0.3 eV of it, and at least four of those ionised. Even with their electrons kept at the defect, the nine fell by 25% on average (17% in HSE06 at those structures), and two by over 75%. ", "lab_check": "Nothing that this method gives for defects in this film has been checked against measurements. Against six measured amorphous oxides with Sn or Mg, HSE06's gaps were on average 31% too narrow, and HISS's and DD-PBE0's 12 and 15% off (root mean squares). What follows is of the same method in oxides of In, Ga and Zn alone. We found no measured barrier or rate that is known to be this defect's, so these values are unchecked. Models of films' anneals and transistors' drift that were built on like calculations have missed their tests against measurements.", "cell": {"atoms": "In40 Ga10 Sn10 O95", "side_Å": 12.58, "film's_density_g/cm³": 6.61}, "site": "cell 1, site 62 (In4), an O that was chosen at random, apart from its cell's others", "charges": [{"charge": "+2", "start": {"vacant_O_site_in_the_perfect_film": {"its_metals_(and_how_many_O_each_has)": "In at 2.11 Å (5 O), In at 2.20 Å (6 O), In at 2.33 Å (6 O), In at 2.34 Å (6 O)", "Bader_charge_e": -1.29, "electron's_potential_energy_over_the_mean_at_O_eV": 0.28}}, "search": "14 relaxations at neighbouring places, 14 NEBs and 17 saddles", "hops": [{"hop": "the vacancy moves", "saddles_on_the_way": 1, "film's_change": {"furthest_move": "O by 2.34 Å", "move_over_0.5_Å": "6 O, 1 Sn and 1 In", "bonds_broken": "5 In–O and 1 Sn–O", "bonds_made": "7 In–O and 1 Ga–O"}, "saddle": {"its_unstable_mode_moves_most": "O", "moving_O's_metals": "Sn at 2.03 Å (6 O), In at 2.11 Å (5 O), In at 2.21 Å (6 O)", "atoms_within_3.5_Å_of_the_moving_O_xyz": "O 0.00 0.00 0.00; Sn -1.80 0.63 0.70; In 1.34 0.72 1.46; In 0.08 0.14 -2.20; O 0.67 -1.92 -1.57; O -0.48 2.26 1.25; In -0.89 -2.57 -0.06; O -1.98 0.61 -1.80; O -2.49 -1.22 0.35; O 2.76 -0.76 0.96; O 0.86 -0.80 2.83; In 2.71 -1.43 -1.17; O -1.75 0.38 2.78; In 0.16 3.33 -0.59; O 2.09 0.09 -2.67; O -0.03 2.34 -2.53", "imaginary_wavenumber_cm⁻¹": 79}, "end": {"metals_about_the_emptied_site": "In2Sn"}, "end_over_the_start_eV": {"r²SCAN": 0.62, "HSE06": 0.81, "DD-PBE0": 0.82, "HISS": 1.1, "HSE06, relaxed": 0.8}, "barrier_eV": {"r²SCAN": 0.91, "HSE06": 1.16, "DD-PBE0": 1.18, "HISS": 1.54, "HSE06, relaxed": 1.18}, "barrier's_range_across_methods": {"eV": 0.64, "percent_of_their_mean": 53}, "zero-point_change_eV": -0.07, "rates": {"100 °C": {"prefactor_THz": 13.0, "log10_of_the_rate_per_second": {"r²SCAN": 0.9, "HSE06": -2.6, "DD-PBE0": -2.8, "HISS": -7.7, "HSE06, relaxed": -2.8}, "range_in_decades": 8.6}, "250 °C": {"prefactor_THz": 9.7, "log10_of_the_rate_per_second": {"r²SCAN": 4.2, "HSE06": 1.8, "DD-PBE0": 1.6, "HISS": -1.9, "HSE06, relaxed": 1.6}, "range_in_decades": 6.1}, "400 °C": {"prefactor_THz": 8.6, "log10_of_the_rate_per_second": {"r²SCAN": 6.1, "HSE06": 4.2, "DD-PBE0": 4.1, "HISS": 1.4, "HSE06, relaxed": 4.1}, "range_in_decades": 4.8}}}, {"hop": "the vacancy moves", "saddles_on_the_way": 2, "film's_change": {"furthest_move": "O by 2.69 Å", "move_over_0.5_Å": "8 O and 1 In", "bonds_broken": "5 In–O and 2 Sn–O", "bonds_made": "7 In–O and 2 Sn–O"}, "saddle": {"its_unstable_mode_moves_most": "O", "moving_O's_metals": "In at 2.08 Å (4 O), In at 2.15 Å (5 O), In at 2.36 Å (7 O)", "atoms_within_3.5_Å_of_the_moving_O_xyz": "O 0.00 0.00 0.00; In -1.09 -0.43 -1.72; In 0.03 1.91 0.99; In 0.31 -1.29 1.95; Sn 1.81 1.07 -1.79; O -0.13 1.29 -2.46; O -0.31 0.68 2.69; O 1.49 2.38 -0.38; O 2.19 0.17 1.82; O -1.43 -2.17 1.27; O 0.03 -2.12 -2.04; In -2.94 -0.75 1.13; O 1.71 -2.65 1.06; O -3.25 0.92 -0.01", "imaginary_wavenumber_cm⁻¹": 108}, "end": {"metals_about_the_emptied_site": "In3"}, "end_over_the_start_eV": {"r²SCAN": -0.46, "HSE06": -0.32, "DD-PBE0": -0.32, "HISS": -0.17, "HSE06, relaxed": -0.31}, "barrier_eV": {"r²SCAN": 0.92, "HSE06": 1.12, "DD-PBE0": 1.14, "HISS": 1.4, "HSE06, relaxed": 1.13}, "barrier's_range_across_methods": {"eV": 0.48, "percent_of_their_mean": 42}, "zero-point_change_eV": -0.07, "rates": {"100 °C": {"prefactor_THz": 70.0, "log10_of_the_rate_per_second": {"r²SCAN": 1.4, "HSE06": -1.3, "DD-PBE0": -1.5, "HISS": -5.1, "HSE06, relaxed": -1.4}, "range_in_decades": 6.5}, "250 °C": {"prefactor_THz": 54.0, "log10_of_the_rate_per_second": {"r²SCAN": 4.9, "HSE06": 2.9, "DD-PBE0": 2.8, "HISS": 0.2, "HSE06, relaxed": 2.9}, "range_in_decades": 4.6}, "400 °C": {"prefactor_THz": 49.0, "log10_of_the_rate_per_second": {"r²SCAN": 6.8, "HSE06": 5.3, "DD-PBE0": 5.2, "HISS": 3.2, "HSE06, relaxed": 5.2}, "range_in_decades": 3.6}}}, {"hop": "the vacancy moves", "saddles_on_the_way": 2, "film's_change": {"furthest_move": "O by 2.20 Å", "move_over_0.5_Å": "3 O", "bonds_broken": "3 In–O and 2 Sn–O", "bonds_made": "7 In–O"}, "saddle": {"its_unstable_mode_moves_most": "O", "moving_O's_metals": "Sn at 1.93 Å (5 O), In at 2.29 Å (6 O)", "atoms_within_3.5_Å_of_the_moving_O_xyz": "O 0.00 0.00 0.00; Sn -0.21 1.75 0.80; In -0.25 -1.90 1.25; In 0.83 -1.40 -2.28; O 0.12 -2.70 -0.78; O -2.27 -1.59 0.58; O 1.92 -1.68 1.42; O 1.80 1.54 1.71; O -2.19 2.03 0.23; O 0.79 2.90 -0.50; Sn 0.93 1.91 -2.26; In -3.16 0.24 0.64; O -1.35 -1.05 -2.77; Ga 2.78 -0.09 1.76; O -1.07 1.98 -2.49", "imaginary_wavenumber_cm⁻¹": 33}, "end": {"metals_about_the_emptied_site": "InSn2"}, "end_over_the_start_eV": {"r²SCAN": 0.88, "HSE06": 1.01, "DD-PBE0": 1.02, "HISS": 1.17, "HSE06, relaxed": 1.03}, "barrier_eV": {"r²SCAN": 1.07, "HSE06": 1.24, "DD-PBE0": 1.26, "HISS": 1.53, "HSE06, relaxed": 1.26}, "barrier's_range_across_methods": {"eV": 0.46, "percent_of_their_mean": 36}, "zero-point_change_eV": -0.06, "rates": {"100 °C": {"prefactor_THz": 34.0, "log10_of_the_rate_per_second": {"r²SCAN": -0.9, "HSE06": -3.3, "DD-PBE0": -3.4, "HISS": -7.1, "HSE06, relaxed": -3.5}, "range_in_decades": 6.2}, "250 °C": {"prefactor_THz": 29.0, "log10_of_the_rate_per_second": {"r²SCAN": 3.1, "HSE06": 1.5, "DD-PBE0": 1.4, "HISS": -1.3, "HSE06, relaxed": 1.3}, "range_in_decades": 4.4}, "400 °C": {"prefactor_THz": 27.0, "log10_of_the_rate_per_second": {"r²SCAN": 5.4, "HSE06": 4.1, "DD-PBE0": 4.0, "HISS": 2.0, "HSE06, relaxed": 4.0}, "range_in_decades": 3.4}}}]}, {"charge": "0", "start": {"vacant_O_site_in_the_perfect_film": {"its_metals_(and_how_many_O_each_has)": "In at 2.11 Å (5 O), In at 2.20 Å (6 O), In at 2.33 Å (6 O), In at 2.34 Å (6 O)", "Bader_charge_e": -1.29, "electron's_potential_energy_over_the_mean_at_O_eV": 0.28}, "trapped_electrons": {"of_the_highest_filled_level": "In with 4 O has 19% (and gains 0.51 e), In with 5 O has 12% (and gains 0.34 e)", "closest_of_those_metals": "In–In at 3.27 Å, against 3.58 in the perfect film"}}, "search": "15 relaxations at neighbouring places, 12 NEBs and 14 saddles", "ionising": "It can give electrons to the conduction band. In r²SCAN the lowest such way found has its top 0.00 eV over the start. That is only an upper bound, and has no rate, since the band lies well over its true edge at this k-point.", "hops": "None with a converged saddle and its electrons trapped all the way was found within about 3.5 eV, which doesn't show that there is none.", "notes": ["The search went on past any minimum in which its electrons stayed on the same two metals, or in the same lone pair of a Sn, Sb or Ge, and counted that as its own site."]}], "note_on_the_runs": "A run of rough relaxations has up to four, with the time of all and the steps of the longest.", "run_times": ["rough r²SCAN relaxations of a search, in our DFT code, 8 runs (154 atoms): 209 to 967 s each on 4 vCPUs (AMD EPYC, Intel Xeon).", "rough r²SCAN bands, with their saddles and descents, in our DFT code, 26 runs (154 atoms): 217 to 2,835 s each on 4 vCPUs (AMD EPYC, Intel Xeon).", "r²SCAN saddle search and single point, in our DFT code, 3 runs (154 atoms): 208 to 353 s each on 8 vCPUs (AMD EPYC).", "single points in HSE06, DD-PBE0, HISS, with the search for lower states, in our DFT code, 6 runs (154 atoms): 37 to 68 s each on one H100.", "HSE06 saddle search and single point, in our DFT code, 3 runs (154 atoms): 28 to 41 s each on one H100.", "r²SCAN relaxation and single point, in our DFT code, 4 runs (154 atoms): 169 to 234 s each on 8 vCPUs (AMD EPYC, Intel Xeon).", "HSE06 relaxation and single point, in our DFT code, 3 runs (154 atoms): 21 to 25 s each on one H100.", "the whole cell's rough r²SCAN force constants, by finite differences, in our DFT code, 4 runs (154 atoms): 146 to 175 s each on one H100."]}